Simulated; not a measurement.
{"formula": "Rb2Ta(IO3)6", "space_group": "R-3", "property": "plasma frequency and Fermi velocity", "method": {"name": "r²SCAN", "program": "The DFT code and BoltzTraP2 26.3.1", "known_error": "In our tests on 28 metals, its plasma frequencies missed the measured ones by 13% in the median and were mostly too high, most of all in the magnets Fe and FeSn, at 1.7 and 2.6 times the measured."}, "notes": ["BoltzTraP2 interpolated the bands from 222 irreducible k-points. The sums over the Fermi surface are at 300 K, without spin–orbit coupling. The plasma frequency is Drude's, unscreened. All electrons are taken to have one mean free path λ, which isn't calculated. Correlations that make electrons heavier are left out."], "caution": "The crystal's structure or ground state is in some doubt; see the notes after the results.", "structure": {"cell": {"a": 11.535, "c": 11.52}, "sites": [["Rb", "6c", 0, 0, 0.3332], ["Ta", "3a", 0, 0, 0], ["I", "18f", 0.0152, 0.3981, 0.7766], ["O", "18f", 0.0469, 0.5787, 0.3608], ["O", "18f", 0.0651, 0.5421, 0.1247], ["O", "18f", 0.0639, 0.159, 0.1025]], "relaxed_in": "r²SCAN", "starting_structure": "a guess, made by putting other elements into another crystal's structure, and relaxing or resizing it with learned potentials"}, "values": {"plasma_frequency_eV": 1.17, "rms_fermi_velocity_1e5_m_per_s": 1.9, "resistivity_times_mean_free_path_1e-16_ohm_m2": 71.3, "lowest_plasma_frequency_eV": 0.78, "highest_plasma_frequency_eV": 1.32, "resistivity_times_mean_free_path_along_best_axis_1e-16_ohm_m2": 56.5, "resistivity_times_mean_free_path_along_worst_axis_1e-16_ohm_m2": 151}, "ground_state": {"method": "r²SCAN", "program": "dft", "energy_above_hull_meV_per_atom": 45, "magnetic_order": "none"}, "notes_on_the_results": {"notes": ["The plasma frequency is 1.32 eV in the ab plane and 0.78 along c, with a root mean square of 1.17. On their own k-mesh, these sums have 0.24 states per eV and atom at the Fermi level.", "The resistivity times λ is 56.5 × 10⁻¹⁶ Ω m² in the ab plane and 151 along c, with a harmonic mean of 71.3.", "The remaining notes are on the crystal's structure and ground state.", "The ground state's Fermi level lies about 0.2 eV above a gap of about 3.3 eV, with 1 electron between them for every 27 atoms. A functional without exact exchange, or a high symmetry, can spread out a carrier that the real crystal traps."]}, "run_times": {"this_property": ["r²SCAN single point with band energies, 5 runs (27 atoms, 5×5×5 k-mesh): from 19 s (bands at 32 k-points) to 67 s (bands at 320 k-points) on 16 vCPUs (Intel Xeon), summing to 3.8 min.", "BoltzTraP2, band interpolation and Boltzmann transport, 3 runs (27 atoms, 3 bands): from 2 s (32 irreducible k-points) to 2 s (222 irreducible k-points) on 4 vCPUs (AMD EPYC), summing to 6 s.", "Together these used 61 vCPU-minutes."]}}